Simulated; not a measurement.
{"material": "P6/mmm VB₂(10-11) on R-3m Bi₂Te₂Se(0001)", "family": "metals on semiconductors and insulators", "design": {"substrate": "Bi2Te2Se", "film": "VB2", "fit": 1}, "method": "One abrupt interface between two stoichiometric slabs in vacuum, at 0 K, with the film strained to the substrate. Indices are on the axes of each space group's standard setting. Each crystal was relaxed beforehand in r²SCAN+rVV10 in VASP. The learned potential PET-MAD ranked its faces and endings, and with D3 chose the arrangement, and but for magnetic metals and some other magnets set the film's thinning and inner displacements and each slab's far face, which DFT holds as they are. r²SCAN+rVV10 in our DFT code (PAW, 480 eV, dipole correction) relaxed up to 6 Å on each side of the interface, and the same atoms of each slab alone, for up to three pairs of endings. The values are those of the pair with the highest work of separation less the cost of its two cuts, which is the potential's less what the bare slabs gain in DFT. Band edges are those of the unstrained bulk crystals in HSE06, plus any spin–orbit shift, lined up by the atoms' potentials in each slab's middle, and followed to the interface along any field there. The spin–orbit shifts of Bi₂Te₂Se are HSE06's own, on that build. They're how far the whole zone's edges move, against the mean potential, when the coupling is turned on.", "check_against_measurements": {"summary": "The barriers were compared with published measurements on 249 pairs, whatever face was measured and with a pair's two barriers related by its measured gap, and were 0.45 eV off for electrons and 0.53 for holes (root mean square), with the largest misses on wide gaps. Their differences between two substrates under one metal beat predicting none, though for electrons only narrowly without the gaps of over 5 eV, but those between two metals on one substrate didn't: they were 0.44 eV off against 0.38, though 70% of those measured at 0.2 eV or more had the right sign. The works were compared with those of 62 pairs, mostly from liquid drops on ceramics or glass and then raised by 28% (the median by which the solid metals' calculated surface energies exceed their liquids' measured surface tensions), and were 0.76 J/m² too high on average, most of all on nitrides, SiC and diamond, and their differences were worse than predicting none (1.04 against 0.54 J/m²). The dipole is unchecked. Where two metals' barriers were calculated to differ by 0.65 eV or more, the measured difference was typically a third of that, so a ranking of metals is the calculation's, and may not hold in real contacts. The 25 electron barriers that were calculated at 0.6 eV or less, with 1.5 eV or more for holes, were 0.5 eV too low on average. About a fifth of the library was added after this comparison: most of its magnets, ordered alloys and semimetals, every crystal of over 24 atoms, and those with Pr, Nd or a noble gas. Eleven electron barriers with those metals, seven of them Cr's, were then 0.77 eV off, or 0.43 without Cr on BN, which was 2.2 eV too low. Three more were stopped unfinished.", "properties": {"electron barrier": {"bar": "missed, with an error in a change of substrate of 0.63 eV, against a bar of 0.40 and 1.31 for predicting no change", "least_change_taken_as_resolved": "0.65 eV"}, "hole barrier": {"bar": "missed, with an error in a change of substrate of 0.80 eV, against a bar of 0.40 and 1.71 for predicting no change", "least_change_taken_as_resolved": "0.8 eV"}}, "failed": {"a barrier's change between two metals on one substrate": "an error of 0.44 eV, against a bar of 0.40 and 0.38 for predicting no change", "work of separation": "an error in a change of 1.04 J/m², against a bar of 0.45 and 0.54 for predicting no change"}}, "known_limit": "Against measurements of liquid metals on crystals with a gap, this method's works of separation did worse than predicting no change. They are those of ideal, clean faces, and can be many times the measured ones, above all on diamond, SiC and nitrides. Our DFT code often warns that a k-mesh, which is shifted off Γ, lacks the crystal's symmetry. For 107 bulk crystals with that warning, the HSE06 gaps were within 0.1 eV of VASP's. Its effect on the slabs is untested.", "warnings": ["Nothing tests how far the two crystals would react in time, or whether this interface could be grown. Other faces, endings or oxygen contents can give very different values."], "caution": "Some of these results are doubtful; see the notes after them.", "substrate": {"formula": "Bi2Te2Se", "space_group": "R-3m", "lattice_lengths_A": [4.306, 4.306, 30.945], "face": "(0001)", "cells_in_the_ending": 1, "outer_planes_before_relaxing": "Te, Bi at 1.8 Å", "on_the_relaxed_bare_face": "each element's outermost atom lies at a depth of 0.0 Å for Te, 1.8 Å for Bi and 3.6 Å for Se", "hse06_gap_eV": 0.24, "r2scan_rvv10_gap_without_spin_orbit_coupling_eV": 0.54, "spin_orbit_coupling_included": true, "bare_ionisation_energy_eV": 5.41, "bare_electron_affinity_eV": 5.17}, "film": {"formula": "VB2", "space_group": "P6/mmm", "lattice_lengths_A": [2.986, 2.986, 3.008], "face": "(10-11)", "cells_in_the_ending": 1, "outer_planes_before_relaxing": "B, V at 0.3 Å, B at 0.7 Å, B at 2.0 Å", "on_the_relaxed_bare_face": "each element's outermost atom lies at a depth of 0.0 Å for B and 0.4 Å for V", "note": "The lattice lengths are the unstrained crystal's, and the bare levels the strained film's.", "bare_work_function_eV": 4.73}, "fit": "8 cells of VB₂(10-11) on 6 of Bi₂Te₂Se(0001), with [2-1-1-3] along [1-210], in 96.4 Å² and 234 atoms; the film is strained by +1.6% and +0.1% in the plane and −0.1% along its normal", "values": {"electron_barrier_eV": null, "hole_barrier_eV": null, "work_of_separation_J_per_m2": 0.55, "shortest_distance_across_A": 2.58, "interface_dipole_eV": null}, "standard_errors": {"electron_barrier_eV": null, "hole_barrier_eV": null, "interface_dipole_eV": null}, "definitions": {"electron_barrier_eV": "The substrate's conduction edge less the Fermi level.", "hole_barrier_eV": "The Fermi level less the substrate's valence edge.", "work_of_separation_J_per_m2": "The energy to part the interface into two relaxed slabs, with the film still strained.", "shortest_distance_across_A": "The shortest distance between an atom of the substrate and one of the film.", "interface_dipole_eV": "How far joining raises the film's levels against the substrate's, from where a common vacuum level puts them.", "standard_errors": "Rough allowances for tied endings, a field in a slab, charge in r²SCAN's bands or a semimetal's gap on the k-mesh. They aren't statistical, and leave out the method's own error."}, "search": ["the learned potential PET-MAD, with D3's dispersion, relaxed 32 placings, and has a work of separation of 0.69 J/m² for this one", "Bi₂Te₂Se ends, before relaxing and in one cell of its face, in Te, Bi at 1.8 Å", "VB₂ ends, before relaxing and in one cell of its face, in B, V at 0.3 Å, B at 0.7 Å, B at 2.0 Å"], "other_endings": [], "bonding": "shortest distance across 2.58 Å (B–Te, the film's atom first); contacts within 1.17 times their covalent radii and 0.7 Å of both atoms' shortest: B–Te 2.1 per nm² at 2.58–2.59 Å, V–Te 5.2 per nm² at 2.83–3.05 Å", "structure": {"cell_A": [[4.306, 0.0, 0.0], [0.0, 22.376, 0.0], [0.0, 0.0, 53.76]], "symbols": "Te Bi Se Bi Te Te Bi Se Bi Te Te Bi Se Bi Te Te Bi Se Bi Te Te Bi Se Bi Te Te Bi Se Bi Te Te Bi Se Bi Te Te Bi Se Bi Te Te Bi Se Bi Te Te Bi Se Bi Te Te Bi Se Bi Te Te Bi Se Bi Te Te Bi Se Bi Te Te Bi Se Bi Te Te Bi Se Bi Te Te Bi Se Bi Te Te Bi Se Bi Te Te Bi Se Bi Te B V B B V B B V B B V B B V B B V B B V B B V B B V B B V B B V B B V B B V B B V B B V B B V B B V B B V B B V B B V B B V B B V B B V B B V B B V B B V B B V B B V B B V B B V B B V B B V B B V B B V B B V B B V B B V B B V B B V B B V B B V B B V B B V B B V B B V B B V B B V B B V B", "substrate_atoms": 90, "positions_from_the_learned_potential_A": [[0.01, 0.0, 6.57], [2.16, 1.25, 8.33], [0.0, 2.49, 10.18], [4.31, 0.0, 12.02], [2.15, 1.24, 13.77], [0.0, 2.49, 16.88], [4.31, 0.0, 18.64], [2.15, 1.24, 20.48], [4.31, 2.49, 22.33], [2.15, 3.73, 24.09], [2.15, 1.24, 27.19], [4.31, 2.49, 28.95], [0.23, 0.03, 30.9], [2.33, 1.26, 32.67], [0.34, 2.62, 34.44], [2.16, 3.73, 6.57], [0.01, 4.98, 8.33], [2.16, 6.22, 10.18], [2.15, 3.73, 12.02], [4.31, 4.97, 13.77], [2.15, 6.22, 16.88], [2.15, 3.73, 18.64], [4.31, 4.97, 20.48], [2.15, 6.22, 22.33], [4.31, 7.46, 24.09], [0.0, 4.97, 27.19], [2.15, 6.22, 28.95], [2.2, 3.61, 30.88], [0.14, 5.0, 32.58], [2.24, 6.31, 34.32], [0.01, 7.46, 6.57], [2.16, 8.71, 8.33], [0.0, 9.95, 10.18], [4.31, 7.46, 12.02], [2.15, 8.7, 13.77], [0.0, 9.94, 16.88], [4.31, 7.46, 18.64], [2.15, 8.7, 20.48], [4.31, 9.94, 22.33], [2.15, 11.19, 24.09], [2.15, 8.7, 27.19], [4.31, 9.94, 28.95], [4.27, 7.47, 30.7], [2.1, 8.72, 32.5], [4.24, 9.84, 34.33], [2.16, 11.19, 6.57], [0.01, 12.44, 8.33], [2.16, 13.68, 10.18], [2.15, 11.19, 12.02], [4.31, 12.43, 13.77], [2.15, 13.67, 16.88], [2.15, 11.19, 18.64], [4.31, 12.43, 20.48], [2.15, 13.67, 22.33], [4.31, 14.92, 24.09], [0.0, 12.43, 27.19], [2.15, 13.67, 28.95], [1.93, 11.28, 30.84], [4.16, 12.43, 32.64], [1.83, 13.71, 34.48], [0.01, 14.92, 6.57], [2.16, 16.17, 8.33], [0.0, 17.41, 10.18], [4.31, 14.92, 12.02], [2.15, 16.16, 13.77], [0.0, 17.4, 16.88], [4.31, 14.92, 18.64], [2.15, 16.16, 20.48], [4.31, 17.4, 22.33], [2.15, 18.65, 24.09], [2.15, 16.16, 27.19], [4.31, 17.4, 28.95], [4.27, 14.88, 30.81], [2.03, 16.11, 32.66], [4.22, 17.34, 34.41], [2.16, 18.65, 6.57], [0.01, 19.89, 8.33], [2.16, 21.14, 10.18], [2.15, 18.65, 12.02], [4.31, 19.89, 13.77], [2.15, 21.13, 16.88], [2.15, 18.65, 18.64], [4.31, 19.89, 20.48], [2.15, 21.13, 22.33], [4.31, 22.38, 24.09], [0.0, 19.89, 27.19], [2.15, 21.13, 28.95], [2.16, 18.76, 30.95], [0.06, 19.92, 32.74], [2.16, 21.1, 34.78], [3.27, 0.65, 47.19], [1.19, 1.48, 46.77], [0.1, 21.85, 46.77], [1.11, 22.22, 45.28], [3.26, 0.65, 44.91], [1.11, 1.45, 44.62], [3.24, 21.42, 43.31], [1.08, 22.22, 42.99], [3.23, 0.64, 42.66], [4.3, 1.03, 41.35], [3.21, 21.41, 41.04], [1.05, 22.21, 40.72], [2.11, 0.23, 39.41], [4.26, 1.03, 39.12], [3.17, 21.4, 38.75], [4.21, 21.8, 37.35], [2.05, 0.2, 37.25], [4.22, 1.02, 36.86], [0.04, 20.23, 47.19], [2.27, 21.06, 46.77], [1.18, 19.05, 46.77], [2.18, 19.43, 45.28], [0.03, 20.23, 44.91], [2.18, 21.03, 44.62], [0.01, 18.62, 43.31], [2.15, 19.42, 42.99], [4.3, 20.22, 42.66], [1.07, 20.61, 41.35], [4.29, 18.61, 41.04], [2.13, 19.41, 40.71], [3.19, 19.8, 39.41], [1.03, 20.61, 39.12], [4.26, 18.6, 38.74], [0.98, 18.99, 37.32], [3.13, 19.79, 37.24], [0.95, 20.58, 36.82], [1.11, 17.43, 47.19], [3.35, 18.26, 46.77], [2.25, 16.26, 46.77], [3.26, 16.63, 45.28], [1.11, 17.43, 44.91], [3.26, 18.23, 44.62], [1.09, 15.82, 43.31], [3.23, 16.62, 42.99], [1.07, 17.42, 42.66], [2.14, 17.81, 41.35], [1.07, 15.82, 41.04], [3.21, 16.62, 40.71], [4.28, 17.01, 39.4], [2.12, 17.81, 39.11], [1.04, 15.81, 38.72], [2.08, 16.19, 37.28], [4.21, 16.99, 37.18], [2.11, 17.82, 36.86], [3.27, 11.83, 47.19], [1.19, 12.67, 46.77], [0.1, 10.66, 46.77], [1.11, 11.04, 45.28], [3.26, 11.84, 44.91], [1.11, 12.64, 44.62], [3.24, 10.23, 43.31], [1.08, 11.03, 42.99], [3.23, 11.83, 42.66], [4.3, 12.22, 41.35], [3.22, 10.22, 41.05], [1.06, 11.02, 40.72], [2.13, 11.41, 39.42], [4.28, 12.22, 39.14], [3.2, 10.21, 38.77], [4.24, 10.6, 37.37], [2.08, 11.39, 37.27], [4.27, 12.2, 36.9], [2.19, 14.63, 47.19], [0.12, 15.47, 46.77], [3.33, 13.46, 46.77], [0.03, 13.83, 45.28], [2.18, 14.63, 44.91], [0.03, 15.43, 44.62], [2.17, 13.03, 43.31], [0.0, 13.82, 42.99], [2.15, 14.62, 42.66], [3.22, 15.02, 41.35], [2.15, 13.02, 41.05], [4.29, 13.82, 40.72], [1.05, 14.21, 39.4], [3.21, 15.01, 39.11], [2.13, 13.01, 38.76], [3.18, 13.39, 37.35], [1.02, 14.15, 37.2], [3.22, 15.0, 36.85], [0.04, 9.04, 47.19], [2.27, 9.87, 46.77], [1.18, 7.87, 46.77], [2.18, 8.24, 45.28], [0.03, 9.04, 44.91], [2.18, 9.84, 44.62], [0.01, 7.43, 43.31], [2.15, 8.23, 42.99], [4.3, 9.03, 42.66], [1.07, 9.42, 41.35], [4.3, 7.43, 41.04], [2.13, 8.22, 40.72], [3.2, 8.61, 39.41], [1.04, 9.41, 39.13], [4.26, 7.42, 38.74], [0.98, 7.81, 37.29], [3.13, 8.62, 37.25], [1.06, 9.43, 36.83], [1.11, 6.24, 47.19], [3.35, 7.08, 46.77], [2.25, 5.07, 46.77], [3.26, 5.44, 45.28], [1.11, 6.24, 44.91], [3.26, 7.04, 44.62], [1.09, 4.64, 43.31], [3.23, 5.43, 42.99], [1.07, 6.23, 42.66], [2.14, 6.63, 41.35], [1.06, 4.63, 41.04], [3.2, 5.43, 40.71], [4.26, 5.82, 39.41], [2.11, 6.62, 39.12], [1.02, 4.62, 38.74], [2.04, 5.0, 37.31], [4.19, 5.79, 37.26], [2.07, 6.61, 36.76], [2.19, 3.44, 47.19], [0.12, 4.28, 46.77], [3.33, 2.27, 46.77], [0.03, 2.65, 45.28], [2.18, 3.45, 44.91], [0.03, 4.24, 44.62], [2.17, 1.84, 43.31], [0.0, 2.64, 42.99], [2.15, 3.43, 42.66], [3.22, 3.83, 41.35], [2.14, 1.83, 41.04], [4.28, 2.63, 40.72], [1.02, 3.03, 39.41], [3.18, 3.82, 39.12], [2.09, 1.83, 38.75], [3.1, 2.2, 37.32], [0.93, 3.0, 37.21], [3.15, 3.82, 36.86]], "relaxed_positions_A": [[0.01, 0.0, 6.57], [2.16, 1.25, 8.33], [0.0, 2.49, 10.18], [4.31, 0.0, 12.02], [2.15, 1.24, 13.77], [0.0, 2.49, 16.88], [4.31, 0.0, 18.64], [2.15, 1.24, 20.48], [4.31, 2.49, 22.33], [2.15, 3.73, 24.09], [2.15, 1.24, 27.19], [4.31, 2.49, 28.95], [0.21, 0.0, 30.91], [2.38, 1.26, 32.71], [0.34, 2.65, 34.41], [2.16, 3.73, 6.57], [0.01, 4.98, 8.33], [2.16, 6.22, 10.18], [2.15, 3.73, 12.02], [4.31, 4.97, 13.77], [2.15, 6.22, 16.88], [2.15, 3.73, 18.64], [4.31, 4.97, 20.48], [2.15, 6.22, 22.33], [4.31, 7.46, 24.09], [0.0, 4.97, 27.19], [2.15, 6.22, 28.95], [2.21, 3.66, 30.78], [0.12, 5.0, 32.51], [2.24, 6.28, 34.28], [0.01, 7.46, 6.57], [2.16, 8.71, 8.33], [0.0, 9.95, 10.18], [4.31, 7.46, 12.02], [2.15, 8.7, 13.77], [0.0, 9.94, 16.88], [4.31, 7.46, 18.64], [2.15, 8.7, 20.48], [4.31, 9.94, 22.33], [2.15, 11.19, 24.09], [2.15, 8.7, 27.19], [4.31, 9.94, 28.95], [4.26, 7.46, 30.68], [2.1, 8.71, 32.49], [4.23, 9.85, 34.3], [2.16, 11.19, 6.57], [0.01, 12.44, 8.33], [2.16, 13.68, 10.18], [2.15, 11.19, 12.02], [4.31, 12.43, 13.77], [2.15, 13.67, 16.88], [2.15, 11.19, 18.64], [4.31, 12.43, 20.48], [2.15, 13.67, 22.33], [4.31, 14.92, 24.09], [0.0, 12.43, 27.19], [2.15, 13.67, 28.95], [1.94, 11.28, 30.82], [4.16, 12.43, 32.63], [1.84, 13.69, 34.48], [0.01, 14.92, 6.57], [2.16, 16.17, 8.33], [0.0, 17.41, 10.18], [4.31, 14.92, 12.02], [2.15, 16.16, 13.77], [0.0, 17.4, 16.88], [4.31, 14.92, 18.64], [2.15, 16.16, 20.48], [4.31, 17.4, 22.33], [2.15, 18.65, 24.09], [2.15, 16.16, 27.19], [4.31, 17.4, 28.95], [4.27, 14.91, 30.78], [2.03, 16.13, 32.69], [4.22, 17.37, 34.43], [2.16, 18.65, 6.57], [0.01, 19.89, 8.33], [2.16, 21.14, 10.18], [2.15, 18.65, 12.02], [4.31, 19.89, 13.77], [2.15, 21.13, 16.88], [2.15, 18.65, 18.64], [4.31, 19.89, 20.48], [2.15, 21.13, 22.33], [4.31, 22.38, 24.09], [0.0, 19.89, 27.19], [2.15, 21.13, 28.95], [2.22, 18.74, 30.91], [0.08, 19.98, 32.72], [2.21, 21.15, 34.72], [3.26, 0.64, 47.25], [1.19, 1.47, 46.83], [0.1, 21.84, 46.83], [1.1, 22.22, 45.34], [3.26, 0.64, 44.97], [1.1, 1.44, 44.67], [3.24, 21.41, 43.37], [1.07, 22.21, 43.05], [3.22, 0.63, 42.72], [4.29, 1.02, 41.41], [3.21, 21.4, 41.1], [1.05, 22.2, 40.77], [2.11, 0.22, 39.46], [4.26, 1.03, 39.15], [3.18, 21.4, 38.79], [4.2, 21.78, 37.37], [2.04, 0.18, 37.28], [4.22, 1.02, 36.91], [0.03, 20.22, 47.25], [2.27, 21.05, 46.83], [1.17, 19.05, 46.83], [2.18, 19.42, 45.34], [0.03, 20.22, 44.97], [2.18, 21.02, 44.67], [0.01, 18.61, 43.37], [2.15, 19.41, 43.05], [4.3, 20.21, 42.72], [1.06, 20.6, 41.41], [4.29, 18.61, 41.1], [2.13, 19.4, 40.77], [3.19, 19.8, 39.46], [1.03, 20.6, 39.16], [4.27, 18.6, 38.78], [0.98, 18.98, 37.33], [3.12, 19.78, 37.28], [0.97, 20.59, 36.91], [1.11, 17.42, 47.25], [3.34, 18.26, 46.83], [2.25, 16.25, 46.83], [3.26, 16.62, 45.34], [1.1, 17.42, 44.97], [3.25, 18.22, 44.67], [1.09, 15.82, 43.37], [3.23, 16.61, 43.05], [1.07, 17.41, 42.72], [2.14, 17.81, 41.41], [1.06, 15.81, 41.1], [3.21, 16.61, 40.76], [4.28, 17.0, 39.45], [2.12, 17.8, 39.14], [1.05, 15.81, 38.77], [2.08, 16.18, 37.32], [4.21, 16.99, 37.23], [2.11, 17.81, 36.91], [3.26, 11.83, 47.25], [1.19, 12.66, 46.83], [0.1, 10.66, 46.83], [1.1, 11.03, 45.34], [3.26, 11.83, 44.97], [1.1, 12.63, 44.67], [3.24, 10.22, 43.37], [1.07, 11.02, 43.05], [3.22, 11.82, 42.72], [4.29, 12.21, 41.41], [3.22, 10.22, 41.11], [1.06, 11.02, 40.77], [2.13, 11.41, 39.48], [4.29, 12.22, 39.17], [3.2, 10.21, 38.81], [4.24, 10.6, 37.39], [2.07, 11.38, 37.31], [4.27, 12.19, 36.94], [2.19, 14.62, 47.25], [0.11, 15.46, 46.83], [3.33, 13.45, 46.83], [0.03, 13.83, 45.34], [2.18, 14.63, 44.97], [0.02, 15.42, 44.67], [2.16, 13.02, 43.37], [-0.0, 13.82, 43.05], [2.15, 14.61, 42.72], [3.22, 15.01, 41.41], [2.14, 13.02, 41.1], [4.29, 13.82, 40.77], [1.06, 14.21, 39.46], [3.21, 15.01, 39.14], [2.13, 13.01, 38.8], [3.18, 13.38, 37.37], [1.02, 14.15, 37.24], [3.21, 15.0, 36.9], [0.03, 9.03, 47.25], [2.27, 9.87, 46.83], [1.17, 7.86, 46.83], [2.18, 8.23, 45.34], [0.03, 9.03, 44.97], [2.18, 9.83, 44.67], [0.01, 7.43, 43.37], [2.15, 8.22, 43.05], [4.3, 9.02, 42.72], [1.06, 9.42, 41.41], [4.29, 7.42, 41.11], [2.13, 8.22, 40.77], [3.2, 8.61, 39.47], [1.05, 9.41, 39.17], [4.28, 7.42, 38.78], [0.98, 7.8, 37.32], [3.14, 8.61, 37.29], [1.05, 9.42, 36.9], [1.11, 6.23, 47.25], [3.34, 7.07, 46.83], [2.25, 5.06, 46.83], [3.26, 5.43, 45.34], [1.1, 6.23, 44.97], [3.25, 7.03, 44.67], [1.09, 4.63, 43.37], [3.23, 5.43, 43.05], [1.07, 6.22, 42.72], [2.14, 6.62, 41.41], [1.05, 4.62, 41.1], [3.2, 5.42, 40.76], [4.27, 5.82, 39.47], [2.12, 6.62, 39.16], [1.03, 4.62, 38.78], [2.04, 5.0, 37.34], [4.19, 5.79, 37.3], [2.07, 6.61, 36.84], [2.19, 3.44, 47.25], [0.11, 4.27, 46.83], [3.33, 2.26, 46.83], [0.03, 2.64, 45.34], [2.18, 3.44, 44.97], [0.02, 4.24, 44.67], [2.16, 1.83, 43.37], [-0.0, 2.63, 43.05], [2.15, 3.43, 42.72], [3.22, 3.82, 41.41], [2.13, 1.83, 41.1], [4.28, 2.62, 40.76], [1.03, 3.02, 39.45], [3.18, 3.82, 39.14], [2.09, 1.82, 38.78], [3.09, 2.19, 37.34], [0.92, 2.99, 37.24], [3.15, 3.82, 36.9]], "largest_force_eV_per_A": 0.02}, "notes_on_the_results": {"warnings": ["Spin–orbit coupling may close or invert Bi₂Te₂Se's gap, so its edges may be out by a few tenths of an eV.", "The Fermi level has reached r²SCAN's own conduction band, whose carriers hold it back, so the barriers are less sure. The edges are read just behind the relaxed atoms.", "The comparison with measurements had no search of the whole zone, and took every spin–orbit shift from r²SCAN, so it doesn't test how the edges of Bi₂Te₂Se are found here."], "why_null": "Values of electron_barrier_eV, hole_barrier_eV and interface_dipole_eV that aren't known to be sound are left out."}, "run_times": ["structure search with the learned potential PET-MAD and D3 (234 atoms): 295 s on 16 vCPUs (AMD EPYC).", "r²SCAN+rVV10 potentials and edges of a bulk crystal in our DFT code (5 atoms): 8 s on 16 vCPUs (AMD EPYC).", "HSE06 band edges of a bulk crystal in our DFT code (5 atoms): 10 s on 16 vCPUs (AMD EPYC).", "r²SCAN+rVV10 relaxation of a slab in our DFT code, 3 runs (90 to 234 atoms): 93 to 1,690 s each on 16 vCPUs (AMD EPYC).", "r²SCAN+rVV10 single point of a slab in our DFT code (234 atoms): 311 s on 60 vCPUs (AMD EPYC).", "r²SCAN+rVV10 single point of a slab in our DFT code, 2 runs (90 to 144 atoms): 98 to 171 s each on 16 vCPUs (AMD EPYC).", "HSE06 band edges of Bi₂Te₂Se, at listed points and over the zone, in our DFT code (5 atoms): 17 s on 16 vCPUs (Intel Xeon).", "HSE06 band edges of Bi₂Te₂Se over the zone, without and with spin–orbit coupling, each started from r²SCAN, in our DFT code (5 atoms): 172 s on 16 vCPUs (Intel Xeon)."]}